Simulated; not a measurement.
{"title": "Ordered monolayers of R–OH (R = octyl) on bare monoclinic HfO₂(-111)", "method": "Plane-wave PAW DFT in VASP 6.6.1, at 0 K with no vibrations. rev-vdW-DF2 relaxed the structures, and r²SCAN+rVV10, optB88-vdW and BEEF-vdW are single points on those. The three vdW-DFs use VASP's recommended PAW datasets at 500 eV, and r²SCAN+rVV10 harder ones at 600 eV. The single points have real-space projectors, a dipole correction and on a metal a finer mesh of k-points than the relaxations. Smearing is Gaussian, of 0.15 eV on a metal and otherwise 0.03, and energies are extrapolated to none. At each density, rigid molecules with extended chains were packed from random starts, the learned potential PET-MAD-S with D3 relaxed and varied the best of those, and DFT relaxed the lowest few. The free molecule is the lowest of up to four conformers, with its chain extended. A second search on the potential began from the lowest arrangements of the heads and their protons that it had found with ethyl tails. Where a layer seemed to lie too high it had a further start, which was built from a like layer with another tail or on a like face, or came from a longer search on the potential.", "known_errors": "This kind of calculation missed our marks against measured monolayers, each of which was compared at its measured density, or else at the one with the lowest energy per molecule. For 33 layers the change of work function was off by 0.5 to 0.6 eV (69 to 87%, by the functional), mostly too negative, which is about as poor as guessing one value. Only 8 of those were measured from a clean face, and there rev-vdW-DF2 was off by 0.4 eV (56%). The tilts of 22 were off by 23° (109%), mostly too large. The thicknesses of 13 were off by 18%, and the densities of 18 by 19%, both mostly too small. The energies are unchecked. A second, harder search of 55 random layers found a packing over 0.1 eV lower for 3 of them, by up to 0.3 eV (16%). It moved their changes of work function, which depend strongly on the packing, by about 0.14 eV (12%) on average, and by up to 1.6 eV. Finer k-points moved 16 layers' energies by at most 0.02 eV (0.3% on average). The layer is a perfect crystal with at most three molecules in its cell, on a flat face. So small a cell can space the heads unevenly, which overstates a layer's crowding. A real layer has disordered chains, domains and pinholes, and may rebuild the face, as thiolates do on Cu, Ag and Au by binding adatoms. The search started from the stated form of the head, with acidic protons free to move, so another form may be lower. No barrier to forming the layer, or to its falling apart, was calculated. The energies leave out the entropy that a gas loses on binding, and any solvent, so they don't by themselves say which density forms. ", "face": {"name": "bare monoclinic HfO₂(-111)", "made": "The slab was cut from the bulk crystal, with 3 trilayers, of which the lowest is held. Its back is bare and relaxed. It keeps the lattice constants of r²SCAN+rVV10, and was relaxed again in each layer's own cell."}, "molecule": {"formula": "C₈H₁₈O", "smiles": "OCCCCCCCC", "R": "octyl"}, "equation": "R–OH → RO* + H*", "notation": "* marks what is on the face, and a negative energy is downhill from the clean face and the gas. The H* is on one of the face's anions. A tilt is from the face's normal, and the thickness runs from the clean face's highest atom to each molecule's highest, both other than H, and is averaged over the cell's molecules. The change of work function is that of the vacuum level over the face, against that under the slab. It leaves out band bending.", "layers": [{"molecules_per_nm²": 4.58, "area_per_molecule_Å²": 21.8, "molecules_in_the_cell": 2, "k_points": "3×3", "energy_of_the_equation_per_molecule_eV": {"rev-vdW-DF2": -1.94, "r²SCAN+rVV10": -2.11, "optB88-vdW": -2.27, "BEEF-vdW": -1.37}, "energy_per_area_in_rev-vdW-DF2_eV_per_nm²": -8.9, "change_of_work_function_eV": {"rev-vdW-DF2": -1.5, "r²SCAN+rVV10": -1.46, "optB88-vdW": -1.5, "BEEF-vdW": -1.42}, "tilt_of_each_tail_degrees": [43, 36], "thickness_Å": 8.8, "gauche_bonds_within_the_cell's_tails": 0, "each_molecule's_bonds_to_the_face_Å": ["O–Hf 2.09", "O–Hf 2.24"], "packings_relaxed_with_the_potential": 446, "DFT's_other_packings_above_it_eV_per_molecule": [0.06, 0.2], "notes_on_the_results": {"doubts": ["Protons moved as it relaxed. In each cell the molecules have given 1 to the face, where by the equation they give 2. The values are of the relaxed structure."]}}, {"molecules_per_nm²": 2.29, "area_per_molecule_Å²": 43.7, "molecules_in_the_cell": 1, "k_points": "3×3", "energy_of_the_equation_per_molecule_eV": {"rev-vdW-DF2": -2.13, "r²SCAN+rVV10": -2.31, "optB88-vdW": -2.43, "BEEF-vdW": -1.69}, "energy_per_area_in_rev-vdW-DF2_eV_per_nm²": -4.9, "change_of_work_function_eV": {"rev-vdW-DF2": -0.82, "r²SCAN+rVV10": -0.8, "optB88-vdW": -0.82, "BEEF-vdW": -0.75}, "tilt_of_each_tail_degrees": [67], "thickness_Å": 5.1, "gauche_bonds_within_the_cell's_tails": 0, "each_molecule's_bonds_to_the_face_Å": ["O–Hf 2.04"], "packings_relaxed_with_the_potential": 223, "DFT's_other_packings_above_it_eV_per_molecule": [0.01, 0.01, 0.1]}], "between_the_densities": {"molecules_per_nm²_with_the_lowest_energy_per_molecule": {"rev-vdW-DF2": 2.29, "r²SCAN+rVV10": 2.29, "optB88-vdW": 2.29, "BEEF-vdW": 2.29}, "one_density_is_within_0.05_eV_of_the_lowest_in_every_method": true, "energy_of_each_added_molecule_eV": {"from 2.29 to 4.58 per nm²": {"rev-vdW-DF2": -1.7, "r²SCAN+rVV10": -1.9, "optB88-vdW": -2.1, "BEEF-vdW": -1.0}}, "note": "An added molecule's energy is a small difference between two layers, which magnifies their errors several times."}, "structure_of_one_layer": {"molecules_per_nm²": 4.58, "cell_Å": [[6.265, 3.678, 0.0], [-5.605, 3.678, 0.0], [0.0, 0.0, 42.0]], "atoms_Å": ["O -3.95 3.17 1.00 held", "O 4.99 4.09 1.45 held", "O -1.22 4.18 1.55 held", "Hf -2.43 2.31 1.90 held", "O 2.56 4.31 1.95 held", "Hf 3.79 2.56 2.16 held", "Hf 0.65 3.77 2.45 held", "O 1.77 1.99 2.14 held", "Hf -5.03 3.99 2.42 held", "O 0.22 5.78 2.94 held", "O -0.57 2.21 3.15 held", "O -3.36 3.06 3.49 held", "O 3.73 2.89 4.12", "O 1.03 3.85 4.50", "O 0.23 0.27 4.74", "Hf -0.11 5.70 5.03", "O -1.38 4.10 5.24", "Hf -0.29 2.26 5.32", "Hf -3.34 3.50 5.49", "O -2.23 1.67 5.56", "Hf 2.76 3.79 5.73", "O 1.79 1.82 6.04", "O 1.62 5.62 6.29", "O 4.50 2.89 6.60", "O -0.25 2.65 7.36", "O -3.00 3.56 7.67", "O 2.39 3.68 7.81", "Hf 1.48 1.72 8.18", "O -5.37 3.79 8.53", "Hf 2.02 5.64 8.46", "Hf 4.50 3.24 8.54", "O 0.08 5.09 8.85", "Hf -1.28 3.52 8.99", "O -2.26 1.50 9.07", "O -2.35 5.43 9.26", "O 0.51 2.57 9.86", "O -1.96 3.32 10.96", "C -1.61 3.94 12.18", "C -2.39 5.23 12.49", "C -2.38 5.54 13.98", "C -3.18 6.78 14.38", "C -3.24 6.98 15.89", "C -4.02 8.23 16.32", "C -4.09 8.39 17.84", "C -4.84 9.65 18.29", "H -1.78 3.22 13.00", "H -0.51 4.16 12.19", "H -3.43 5.09 12.14", "H -1.99 6.08 11.91", "H -1.34 5.65 14.34", "H -2.78 4.66 14.53", "H -2.75 7.67 13.89", "H -4.21 6.69 13.97", "H -3.70 6.09 16.36", "H -2.22 7.03 16.29", "H -3.55 9.13 15.87", "H -5.04 8.19 15.91", "H -4.56 7.50 18.28", "H -3.06 8.41 18.25", "H -4.35 10.56 17.90", "H -5.88 9.64 17.91", "H -4.88 9.73 19.39", "O -4.21 2.26 10.69", "C -5.21 3.04 11.38", "C -5.09 3.02 12.90", "C -5.92 4.18 13.47", "C -5.91 4.30 14.99", "C -6.67 5.54 15.47", "C -6.74 5.72 16.99", "C -7.49 6.99 17.40", "C -7.59 7.18 18.91", "H -5.18 4.08 11.01", "H -6.19 2.61 11.08", "H -4.03 3.14 13.19", "H -5.43 2.05 13.31", "H -6.96 4.09 13.11", "H -5.54 5.12 13.03", "H -6.34 3.40 15.45", "H -4.86 4.35 15.36", "H -6.21 6.44 15.02", "H -7.70 5.51 15.07", "H -7.22 4.84 17.45", "H -5.71 5.75 17.40", "H -7.00 7.87 16.94", "H -8.51 6.95 16.96", "H -8.11 6.34 19.39", "H -6.59 7.25 19.37", "H -8.14 8.11 19.16", "H -3.23 2.65 10.91", "H 1.03 3.06 10.52"]}, "run_times": ["rev-vdW-DF2 relaxation of a molecule in VASP, with the learned potential PET-MAD-S choosing the steps, 2 runs (27 atoms): 233 to 370 s each on 32 vCPUs (AMD EPYC).", "single points of a molecule in VASP, in rev-vdW-DF2, optB88-vdW, BEEF-vdW (27 atoms): 374 s on 32 vCPUs (AMD EPYC).", "single points of a molecule in VASP, in r²SCAN+rVV10 (27 atoms): 314 s on 32 vCPUs (Intel Xeon).", "search over packings with the learned potential PET-MAD-S and D3, 6 runs (54 to 90 atoms): 371 to 1,044 s each on 32 vCPUs (AMD EPYC, Intel Xeon).", "rev-vdW-DF2 relaxation in VASP, with the learned potential PET-MAD-S choosing the steps, 7 runs (63 to 90 atoms): 312 to 998 s each on 32 vCPUs (AMD EPYC, Intel Xeon).", "rev-vdW-DF2 relaxation in VASP, with the learned potential PET-MAD-S choosing the steps, 3 runs (36 atoms): 644 to 1,187 s each on 16 vCPUs (AMD EPYC, Intel Xeon).", "single points in VASP, in rev-vdW-DF2, optB88-vdW, BEEF-vdW, 2 runs (63 to 90 atoms): 506 to 1,129 s each on 32 vCPUs (AMD EPYC).", "single points in VASP, in r²SCAN+rVV10, 3 runs (36 to 90 atoms): 738 to 998 s each on 32 vCPUs (AMD EPYC).", "single points in VASP, in rev-vdW-DF2, with spin, 2 runs (63 to 90 atoms): 461 to 541 s each on 32 vCPUs (AMD EPYC, Intel Xeon).", "single points in VASP, in rev-vdW-DF2, optB88-vdW, BEEF-vdW (36 atoms): 1,134 s on 16 vCPUs (AMD EPYC).", "search over packings with the learned potential PET-MAD-S and D3, 6 runs (45 to 63 atoms): 185 to 390 s each on 16 vCPUs (AMD EPYC)."]}